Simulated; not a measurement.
{"series": "Paramagnetic pairs with an interstitial Cr in silicon, at the charge -1", "what_changes": "its partner (a small v is a vacancy)", "about": "These values are gathered from the members' own records, and the series may have further members that aren't given here. A pair of members is compared in the methods that have both. The methods disagree on it if two put it in opposite orders, each by more than any stated margin, and it's otherwise too close to tell if one is within that margin. Signs are counted likewise. A percentage is null where the mean size is within the margin. Agreement between methods doesn't show that they're right.", "quantities": [{"quantity": "the principal hyperfine coupling of ²⁹Si, for the shell and along the axis where it's largest in HSE06, in MHz", "methods_and_checks": ["These are calculated by DFT in VASP, in HSE06, a dielectric-dependent PBE0, r²SCAN and PBEsol, all at HSE06's static structure, with no spin–orbit coupling. Even in the hybrids, a small isotropic part can be off by tens of per cent or more for that reason, as each record's tests on radicals show. Each cell has one k-point. For the same spin density a coupling goes as 1/S. Against measured couplings, HSE06's median error in size was 7% for nuclei other than transition-metal guests' own, which passed our check, and 39% for those, which missed it: d³ and d⁵ ions were too small, and the d⁷ and d⁸ ions of Co, Ni and Cu too large."], "members": [{"member": "Au_Si, S = 2", "note": "its one k-point may be rough", "HSE06": 41.6, "DD-PBE0": 32.5, "r²SCAN": 36.8, "PBEsol": 22.3}, {"member": "Zn_Si, S = 5/2", "HSE06": 11.2, "DD-PBE0": 10.3, "r²SCAN": 10.7, "PBEsol": 7.9}], "agreement": {"margin": 1.0, "all methods": {"on_each_member's_sign": {"agree": 2, "disagree": 0}, "on_each_pair's_order": {"agree": 1, "disagree": 0}}, "DD-PBE0 against HSE06": {"on_each_member's_sign": {"agree": 2, "disagree": 0}, "on_each_pair's_order": {"agree": 1, "disagree": 0}, "mean_difference": -5.0, "mean_absolute_difference_as_percent_of_the_mean_size": 18.9, "mean_absolute_difference_in_changes_between_members_as_percent_of_their_mean_size": 27.0}, "r²SCAN against HSE06": {"on_each_member's_sign": {"agree": 2, "disagree": 0}, "on_each_pair's_order": {"agree": 1, "disagree": 0}, "mean_difference": -2.65, "mean_absolute_difference_as_percent_of_the_mean_size": 10.0, "mean_absolute_difference_in_changes_between_members_as_percent_of_their_mean_size": 14.1}, "PBEsol against HSE06": {"on_each_member's_sign": {"agree": 2, "disagree": 0}, "on_each_pair's_order": {"agree": 1, "disagree": 0}, "mean_difference": -11.3, "mean_absolute_difference_as_percent_of_the_mean_size": 42.8, "mean_absolute_difference_in_changes_between_members_as_percent_of_their_mean_size": 52.6}}}]}